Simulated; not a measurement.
{"series": "Adsorption of GaMe3 on NHx-ended silicon nitride", "what_changes": "its form and face", "about": "These values are gathered from the members' own records, and the series may have further members that aren't given here. A pair of members is compared in the methods that have both. The methods disagree on it if two put it in opposite orders, each by more than any stated margin, and it's otherwise too close to tell if one is within that margin. Signs are counted likewise. A percentage is null where the mean size is within the margin. Agreement between methods doesn't show that they're right.", "quantities": [{"quantity": "adsorption energy, in eV", "methods_and_checks": ["Plane-wave PAW DFT, with one adsorbate in a periodic slab's cell. A learned potential proposed the poses, r²SCAN+rVV10 relaxed the best, and the other functionals took its lowest structure, which they relaxed again on metals and left as it was elsewhere, so another form may be lower in them. Each value is for the lowest structure found in which the adsorbate stays whole, counted from the clean slab and the free adsorbate, and is negative for binding. A member that reacted in every start, or in effect in its lowest structure, is missing. Reactions weren't searched for and no barrier was calculated, so a member with no remark on a lower product may be only metastable too. Members can also differ in their cell, as each one's coverage shows, and unlike surfaces in their slab's thickness and in how fully they're ended."], "members": [{"member": "β-Si₃N₄(0001) with 6.0 NH₂ and 6.0 NH per nm²", "note": "0.7 per nm²; Ga bonded to the surface's N at 2.14 Å; its class is unchecked against measurements", "r²SCAN+rVV10": -1.07, "rev-vdW-DF2": -0.89, "RPBE-D3": -0.97, "HSE06-D3": -1.14, "ωB97M-V": -1.06}, {"member": "β-Si₃N₄(10-10) with 4.5 NH₂ and 4.5 NH per nm²", "note": "0.8 per nm²; Ga bonded to the surface's N at 2.12 Å; its class is unchecked against measurements", "r²SCAN+rVV10": -1.21, "rev-vdW-DF2": -1.05, "RPBE-D3": -1.08, "HSE06-D3": -1.28, "ωB97M-V": -1.23}, {"member": "amorphous Si₃N₄ with 4.3 NH₂ and 4.3 NH per nm²", "note": "0.9 per nm²; Ga bonded to the surface's N at 2.15 Å; counted from a metastable form of the clean slab; its class is unchecked against measurements", "r²SCAN+rVV10": -1.26, "rev-vdW-DF2": -1.07, "RPBE-D3": -1.1, "HSE06-D3": -1.38, "ωB97M-V": -1.26}], "agreement": {"margin": 0.05, "all methods": {"on_each_member's_sign": {"agree": 3, "disagree": 0}, "on_each_pair's_order": {"agree": 2, "disagree": 0, "too_close_to_tell": 1}}, "rev-vdW-DF2 against r²SCAN+rVV10": {"on_each_member's_sign": {"agree": 3, "disagree": 0}, "on_each_pair's_order": {"agree": 2, "disagree": 0, "too_close_to_tell": 1}, "mean_difference": 0.177, "mean_absolute_difference_as_percent_of_the_mean_size": 15.0, "mean_absolute_difference_in_changes_between_members_as_percent_of_their_mean_size": 15.8}, "RPBE-D3 against r²SCAN+rVV10": {"on_each_member's_sign": {"agree": 3, "disagree": 0}, "on_each_pair's_order": {"agree": 2, "disagree": 0, "too_close_to_tell": 1}, "mean_difference": 0.13, "mean_absolute_difference_as_percent_of_the_mean_size": 11.0, "mean_absolute_difference_in_changes_between_members_as_percent_of_their_mean_size": 31.6}, "HSE06-D3 against r²SCAN+rVV10": {"on_each_member's_sign": {"agree": 3, "disagree": 0}, "on_each_pair's_order": {"agree": 2, "disagree": 0, "too_close_to_tell": 1}, "mean_difference": -0.0867, "mean_absolute_difference_as_percent_of_the_mean_size": 7.3, "mean_absolute_difference_in_changes_between_members_as_percent_of_their_mean_size": 26.3}, "ωB97M-V against r²SCAN+rVV10": {"on_each_member's_sign": {"agree": 3, "disagree": 0}, "on_each_pair's_order": {"agree": 2, "disagree": 0, "too_close_to_tell": 1}, "mean_difference": -0.00333, "mean_absolute_difference_as_percent_of_the_mean_size": 0.8, "mean_absolute_difference_in_changes_between_members_as_percent_of_their_mean_size": 15.8}}}]}